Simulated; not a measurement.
{"formula": "AlTiVO6", "space_group": "P4_2nm", "property": "effective masses", "method": {"name": "r²SCAN without spin–orbit coupling or phonons, as the bare bands' conductivity masses, averaged over each edge's carriers at 300 K", "program": "The DFT code and BoltzTraP2 26.3.1"}, "notes": ["A carrier's mass is the harmonic mean over directions.", "The distance to the next band is the least at one k-point, among the states within 0.1 eV of the edge.", "Coordinates of k are in the reciprocal axes of the conventional cell.", "The remaining notes are on the crystal's structure and ground state.", "The gap in r²SCAN is typically 20 to 30% too narrow, by our tests."], "caution": "Some of these results are doubtful; see the notes after them.", "structure": {"cell": {"a": 4.503, "c": 8.572}, "sites": [["Al", "2a", 0, 0, 0], ["Ti", "2a", 0, 0, 0.3281], ["V", "2a", 0, 0, 0.6637], ["O", "4c", 0.1987, 0.1987, 0.1665], ["O", "4c", 0.1911, 0.1911, 0.8356], ["O", "4c", 0.1971, 0.1971, 0.5141]], "relaxed_in": "r²SCAN", "starting_structure": "a guess, made by putting other elements into a known structure and scaling its cell"}, "values": {"electron_mass_mₑ": 3.5, "electron_masses_by_direction_mₑ": {"in the ab plane": 6.7, "along c": 1.8}, "electron_density_of_states_mass_mₑ": 7.8, "effective_density_of_conduction_states_at_300_K_per_cm3": 5.4e+20, "conduction_bottom_at": "near k = (0.18, 0, 0)", "distance_to_the_next_conduction_band_eV": 0.06, "hole_mass_mₑ": 2.1, "hole_masses_by_direction_mₑ": {"in the ab plane": 1.8, "along c": 3.1}, "hole_density_of_states_mass_mₑ": 2.3, "effective_density_of_valence_states_at_300_K_per_cm3": 8.7e+19, "valence_top_at": "Γ", "distance_to_the_next_valence_band_eV": 0.22}, "ground_state": {"method": "r²SCAN", "program": "dft", "energy_above_hull_meV_per_atom": 76, "magnetic_order": "none"}, "notes_on_the_results": {"notes": ["The conduction band comes within 0.02 eV of its bottom at Γ too.", "The gap of these bands, 1.41 eV, is well under HSE06's with spin–orbit coupling, 2.40, so their edges may be other states than the real ones, or have other shapes."], "on_the_method": {"known_error": "We have no test on bands as narrow as its electrons', whose masses depend strongly on the functional, and whose real carriers often hop as small polarons."}}, "run_times": {"this_property": ["r²SCAN single point with band energies, 3 runs (18 atoms, 75 k-points): from 10 s (bands at 1 k-point) to 19 s (bands at 40 k-points) on 4 vCPUs (AMD EPYC), summing to 44 s.", "r²SCAN single point with band energies, 4 runs (18 atoms, 75 k-points): from 12 s (bands at 188 k-points) to 23 s (bands at 320 k-points) on 16 vCPUs (AMD EPYC), summing to 70 s.", "BoltzTraP2, band interpolation and Boltzmann transport (18 atoms, 7 bands, 427 irreducible k-points): 14 s on 4 vCPUs (Intel Xeon).", "Together these used 23 vCPU-minutes."]}}